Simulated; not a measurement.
{"material": "R-3m GaGeTe(0001) on R-3m KYS₂(0001)", "family": "junctions of semiconductors and insulators", "design": {"substrate": "KYS2", "film": "GaGeTe", "fit": 1}, "method": "One abrupt interface between two stoichiometric slabs in vacuum, at 0 K, with the film strained to the substrate. Indices are on the axes of each space group's standard setting. Each crystal was relaxed beforehand in r²SCAN+rVV10 in VASP. The learned potential PET-MAD ranked its faces and endings, and with D3 chose the arrangement, and but for magnetic metals and some other magnets set the film's thinning and inner displacements and each slab's far face, which DFT holds as they are. r²SCAN+rVV10 in our DFT code (PAW, 480 eV, dipole correction) relaxed up to 6 Å on each side of the interface, and the same atoms of each slab alone, for up to three pairs of endings. The values are those of the pair with the highest work of separation less the cost of its two cuts, which is the potential's less what the bare slabs gain in DFT. Band edges are those of the unstrained bulk crystals in HSE06, plus any spin–orbit shift from r²SCAN in VASP, lined up by the atoms' potentials in each slab's middle, and followed to the interface along any field there.", "check_against_measurements": {"summary": "The valence offsets were compared with published measurements on 103 pairs, whatever face was measured, and the conduction offsets on 40, many of them derived from measured gaps. They were 0.91 and 0.93 eV off (root mean square). Half of the valence offsets were within 0.38 eV, but 19 missed by over 1 eV, and the worst by 3.9 eV. Sorted afterwards, those with a face that is said to be made neutral by a partly filled plane, or with a warning of a field, did no better than predicting no change, and those with a gap of over 6 eV were about 1.2 eV off. The work and the dipole are unchecked. About a fifth of the library was added after this comparison: most of its magnets, ordered alloys and semimetals, every crystal of over 24 atoms, and those with Pr, Nd or a noble gas.", "properties": {"valence offset": {"bar": "missed, with a mean error in a change of 0.92 eV, against a bar of 0.35 and 1.76 for predicting no change", "least_change_taken_as_resolved": "0.95 eV"}, "conduction offset": {"bar": "missed, with a mean error in a change of 0.70 eV, against a bar of 0.35 and 1.42 for predicting no change", "least_change_taken_as_resolved": "0.95 eV"}}}, "known_limit": "Our DFT code often warns that a k-mesh, which is shifted off Γ, lacks the crystal's symmetry. For 107 bulk crystals with that warning, the HSE06 gaps were within 0.1 eV of VASP's. Its effect on the slabs is untested.", "warnings": ["Spin–orbit coupling may close or invert GaGeTe's gap, which these edges don't allow for, so they may be out by a few tenths of an eV.", "Nothing tests how far the two crystals would react in time, or whether this interface could be grown. Other faces, endings or oxygen contents can give very different values."], "caution": "Some of these results are doubtful; see the notes after them.", "substrate": {"formula": "KYS2", "space_group": "R-3m", "lattice_lengths_A": [4.027, 4.027, 21.817], "face": "(0001)", "cells_in_the_ending": 2, "outer_planes_before_relaxing": "K, S₂ at 2.2 Å", "on_the_relaxed_bare_face": "each element's outermost atom lies at a depth of 0.0 Å for K, 1.8 Å for S and 3.3 Å for Y", "hse06_gap_eV": 3.25, "r2scan_rvv10_gap_without_spin_orbit_coupling_eV": 2.68, "spin_orbit_coupling_included": true, "bare_ionisation_energy_eV": 2.45, "bare_electron_affinity_eV": -0.8}, "film": {"formula": "GaGeTe", "space_group": "R-3m", "lattice_lengths_A": [4.054, 4.054, 35.182], "face": "(0001)", "cells_in_the_ending": 1, "outer_planes_before_relaxing": "Te, Ga at 1.3 Å", "on_the_relaxed_bare_face": "each element's outermost atom lies at a depth of 0.0 Å for Te, 1.3 Å for Ga and 3.7 Å for Ge", "note": "The lattice lengths are the unstrained crystal's, and the bare levels the strained film's.", "hse06_gap_eV": 0.8, "r2scan_rvv10_gap_without_spin_orbit_coupling_eV": 0.51, "spin_orbit_coupling_included": true, "bare_ionisation_energy_eV": 4.6, "bare_electron_affinity_eV": 3.79}, "fit": "2 cells of GaGeTe(0001) on 2 of KYS₂(0001), with [1-210] along [11-20], in 28.1 Å² and 48 atoms; the film is strained by −0.7% and −0.7% in the plane and +0.6% along its normal", "values": {"valence_offset_eV": -0.36, "conduction_offset_eV": -2.81, "work_of_separation_J_per_m2": 0.21, "shortest_distance_across_A": 3.74, "interface_dipole_eV": 1.79, "alignment": "staggered (type II), with the lower conduction edge in GaGeTe and the higher valence edge in KYS₂"}, "standard_errors": {"valence_offset_eV": 0.2, "conduction_offset_eV": 0.2, "interface_dipole_eV": 0.2}, "definitions": {"valence_offset_eV": "The film's valence edge less the substrate's.", "conduction_offset_eV": "The film's conduction edge less the substrate's.", "work_of_separation_J_per_m2": "The energy to part the interface into two relaxed slabs, with the film still strained.", "shortest_distance_across_A": "The shortest distance between an atom of the substrate and one of the film.", "interface_dipole_eV": "How far joining raises the film's levels against the substrate's, from where a common vacuum level puts them.", "standard_errors": "Rough allowances for tied endings, a field in a slab, charge in r²SCAN's bands or a semimetal's gap on the k-mesh. They aren't statistical, and leave out the method's own error."}, "search": ["the learned potential PET-MAD, with D3's dispersion, relaxed 32 placings, and has a work of separation of 0.40 J/m² for this one", "KYS₂(0001) is made neutral by a partly filled outer plane, and ends, before relaxing and in 2 cells of its face, in K, S₂ at 2.2 Å", "GaGeTe ends, before relaxing and in one cell of its face, in Te, Ga at 1.3 Å"], "other_endings": [], "bonding": "shortest distance across 3.74 Å (Te–K, the film's atom first); contacts within 1.17 times their covalent radii and 0.7 Å of both atoms' shortest: Te–K 10.7 per nm² at 3.74–3.82 Å", "structure": {"cell_A": [[-2.013, 3.487, 0.0], [-6.04, -3.487, 0.0], [0.0, 0.0, 57.6]], "symbols": "K S S Y Y S S K K S S Y Y S S K K S S Y Y S S K Te Ga Ge Ge Ga Te Te Ga Ge Ge Ga Te Te Ga Ge Ge Ga Te Te Ga Ge Ge Ga Te", "substrate_atoms": 24, "positions_from_the_learned_potential_A": [[-4.05, -0.02, 6.72], [-6.03, -1.16, 8.6], [-2.02, -1.17, 8.56], [-2.0, 1.17, 10.04], [-4.05, -2.34, 10.09], [-4.01, 0.01, 11.55], [-0.02, -0.01, 11.56], [-4.03, 2.32, 13.68], [-6.04, -1.16, 13.68], [-6.04, 1.16, 15.84], [-2.01, 1.16, 15.84], [-8.05, -0.0, 17.32], [-4.03, -0.0, 17.32], [-4.03, 2.32, 18.81], [-6.04, -1.16, 18.81], [-2.01, 1.16, 20.96], [-6.04, 1.16, 20.96], [-4.04, -0.01, 23.03], [-6.02, -3.48, 23.04], [-6.06, -1.18, 24.59], [-4.01, 2.33, 24.54], [-2.02, 1.16, 25.99], [-4.01, -2.31, 26.02], [-4.0, 0.01, 27.97], [-3.9, 2.39, 50.88], [-3.9, 0.06, 49.6], [-3.89, 0.06, 47.18], [-5.9, 1.23, 46.36], [-5.91, 1.23, 43.94], [-5.91, -1.1, 42.66], [-5.91, 1.23, 39.07], [-5.91, -1.1, 37.8], [-5.9, -1.1, 35.37], [-3.89, 0.06, 34.56], [-3.86, 0.09, 32.14], [-5.91, 1.23, 30.87], [-5.91, -1.1, 50.88], [-7.92, 0.06, 49.6], [-7.92, 0.06, 47.18], [-1.88, 1.23, 46.36], [-1.88, 1.23, 43.94], [-3.89, 2.39, 42.66], [-1.88, 1.23, 39.07], [-3.9, 2.39, 37.8], [-3.89, 2.39, 35.37], [-7.92, 0.06, 34.55], [-7.95, 0.05, 32.12], [-1.87, 1.23, 30.79]], "relaxed_positions_A": [[-4.05, -0.02, 6.72], [-6.03, -1.16, 8.6], [-2.02, -1.17, 8.56], [-2.0, 1.17, 10.04], [-4.05, -2.34, 10.09], [-4.01, 0.01, 11.55], [-0.02, -0.01, 11.56], [-4.03, 2.32, 13.68], [-6.04, -1.16, 13.68], [-6.04, 1.16, 15.84], [-2.01, 1.16, 15.84], [-8.05, 0.0, 17.32], [-4.03, 0.0, 17.32], [-4.03, 2.32, 18.81], [-6.04, -1.16, 18.81], [-2.01, 1.16, 20.96], [-6.04, 1.16, 20.96], [-4.04, -0.01, 23.09], [-6.03, -3.48, 23.09], [-6.06, -1.18, 24.6], [-4.01, 2.33, 24.57], [-2.02, 1.16, 26.04], [-4.02, -2.32, 26.06], [-4.02, 0.0, 27.91], [-3.89, 2.39, 50.88], [-3.89, 0.07, 49.61], [-3.89, 0.07, 47.19], [-5.9, 1.23, 46.36], [-5.9, 1.23, 43.94], [-5.9, -1.09, 42.67], [-5.91, 1.23, 39.07], [-5.91, -1.1, 37.8], [-5.9, -1.09, 35.37], [-3.88, 0.07, 34.57], [-3.86, 0.09, 32.15], [-5.9, 1.23, 30.9], [-5.91, -1.1, 50.88], [-7.92, 0.07, 49.61], [-7.91, 0.07, 47.19], [-1.87, 1.23, 46.36], [-1.88, 1.23, 43.94], [-3.89, 2.39, 42.67], [-1.88, 1.23, 39.07], [-3.89, 2.39, 37.8], [-3.89, 2.39, 35.37], [-7.91, 0.07, 34.56], [-7.94, 0.05, 32.13], [-1.87, 1.24, 30.82]], "largest_force_eV_per_A": 0.02}, "notes_on_the_results": {"warnings": ["KYS₂'s bare levels, and so the dipole, are those of its partly filled plane, and may be far from a real surface's. So may the line-up, where the crystals hardly bond.", "In r²SCAN's narrower gaps the two crystals' bands overlap, so charge that passes between them may make the offsets too small."]}, "run_times": ["structure search with the learned potential PET-MAD and D3 (48 atoms): 47 s on 16 vCPUs (AMD EPYC).", "r²SCAN+rVV10 potentials and edges of a bulk crystal in our DFT code, 2 runs (4 to 6 atoms): 5 to 8 s each on 16 vCPUs (AMD EPYC, Intel Xeon).", "HSE06 band edges of a bulk crystal in our DFT code, 2 runs (4 to 6 atoms): 9 to 15 s each on 16 vCPUs (AMD EPYC).", "r²SCAN+rVV10 relaxation of a slab in our DFT code, 3 runs (24 to 48 atoms): 35 to 119 s each on 16 vCPUs (Intel Xeon).", "r²SCAN+rVV10 single point of a slab in our DFT code, 3 runs (24 to 48 atoms): 18 to 87 s each on 16 vCPUs (Intel Xeon)."]}